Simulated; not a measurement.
{"capacitor": "A film of polar (Pca2₁) ZrO₂ (001), 8 cation planes thick, at the polar bulk's lattice, between RhAl(110) electrodes, polarised upwards, with one O moved from the film's outermost layer into the electrode at the top face", "model": "It's a periodic stack at 0 K, which starts as one domain with abrupt, coherent interfaces, though the search may move their outermost anions. One slab of the electrode joins the film's top to the next image's bottom, which shorts the capacitor. The cell's area is 80.0 Å², each plane has 6 of the film's cations, and the electrodes are strained onto it. Unless a change is named, the film starts stoichiometric, with each face ending in half of a plane of O, one for each outermost cation. Polarisation is counted from the cubic fluorite's, with every O kept between its two planes of cations.", "method": "Plane-wave PAW DFT in VASP 6.6.1 at 520 eV, with 2 irreducible k-points, Gaussian smearing of 0.15 eV and no spin. For each face the learned potential PET-MAD proposed structures, from a basin-hopping search of the registry and the outermost atoms' places, at one orientation of the electrode. Where it found several low ones, they were ranked by three DFT steps each, in a film of 6 cation planes whose middle was held as in the bulk. The whole stack's atoms and its third cell vector were then relaxed in r²SCAN+rVV10, with PET-MAD proposing the steps. Every other method is a single point on that structure. In that relaxed stack PET-MAD tried 18 anions to take and 24 places for the atom. After three DFT steps its best starts had 0.03 eV and 0.00 eV over the one that was relaxed in r²SCAN+rVV10, as a neutral cell. The defect repeats every 80 Å² (1.3×10¹⁴ cm⁻²), with its nearest image 5.3 Å away. A defect can trade electrons with the electrodes, and a charged one is then a sheet of charge, which can cost more than a dilute one would. No atom enters or leaves the cell. Where atoms took each other's sites, the defect is given where it ended. The emptied site is carried with the cation planes beside it. The bands' shifts are those of the electrostatic potential at the cations. A barrier is the distance from the Fermi level to the film's band edge, extrapolated to its outermost cations along the straight line of the electrostatic potential at its middle's atoms, whose slope is the field. In a polar (001) fluorite that line is fitted with a tail from each face, which falls to 31% a plane, so its field is the one that the middle would have without the faces' distortions. r²SCAN+rVV10's edges are those of a crystal that repeats the film's middle, on a Γ-centred mesh and without spin–orbit coupling. A layer's offset is null where it lacks a fifth or more of the bulk's anions. The outermost layer has the O on both sides of the outermost cations.", "known_errors": "Against measurements of which electrode takes more oxygen from Hf₀.₅Zr₀.₅O₂, three of four pairs are in the right order, which just misses our mark. TiN rightly comes before RuO₂, Mo and Pt, but W wrongly comes after Pt, by 0.3 eV (9%). Faces of nearly the same energy can have very different barriers, and the search can miss a lower one. Between HfO₂, Hf₀.₅Zr₀.₅O₂ and ZrO₂ on one electrode, beyond the usual shift between those films, 30% of the barriers differed by over 0.25 eV (14% of their mean), and the worst by 2.5 eV, which can reverse the change on switching. So such a difference may come from the face that was found, and not from the film or electrode.", "numerical_checks": "The relaxation took 8 DFT points, and left a largest force of 0.022 eV/Å. A single point with spin ended with no moment over 0.05 µB.", "doubts": ["Some of these results are doubtful; see the notes after them."], "the_film's_bulk": {"lattice": "stress-free", "atoms_in_its_cell": 12, "that_cell's_r²SCAN+rVV10_edges_A": [5.269, 5.059, 5.081], "angles_deg": [90.0, 90.0, 90.0], "gaps_eV": {"r²SCAN+rVV10": 4.39, "PBEsol": 3.83, "LDA": 3.79, "RPBE": 3.93, "TASK": 5.1, "HSE06": 5.53}, "the_polar_phase's_r²SCAN+rVV10_polarisation_across_the_film_uC_per_cm2": 54.3, "its_PBEsol_optical_permittivity": 5.43}, "the_electrodes": {"crystal": "CsCl-type RhAl", "face": "RhAl(110)", "r²SCAN+rVV10_bulk_a_b_c_A": [2.975, 2.975, 2.975], "principal_strains_to_fit_the_film_percent": [4.1, 2.3], "atomic_planes": 5, "atoms_in_its_first_plane": {"Al": 6, "Rh": 6}}, "energy_to_make_it_eV": {"r²SCAN+rVV10": 2.81, "PBEsol": 2.56, "LDA": 2.37, "RPBE": 2.82, "the_methods_agree_in_sign": "yes", "PBEsol_on_a_finer_k-mesh": 2.7}, "without_the_defect": {"outcome": "It stays polar, with 111% of the bulk's polarisation across its middle.", "r²SCAN+rVV10_barriers_at_the_bottom_and_top_eV": {"for_electrons": [1.53, 2.06], "for_holes": [2.88, 2.35]}, "r²SCAN+rVV10_upward_field_MV_per_cm": 3.0}, "r²SCAN+rVV10_surroundings": {"the_emptied_site": {"height_above_the_bottom_cation_plane_A": 18.09, "its_nearest_atoms_before_A": "Zr 1.95; Zr 1.98; Rh 2.15; O 2.61; O 2.68; O 2.73; O 2.82; O 2.87", "and_after_A": "Rh 1.83; Zr 1.92; Al 2.03; Zr 2.16; O 2.39; O 2.50; O 2.87; O 2.89"}, "the_moved_or_added_atom": {"height_above_the_bottom_cation_plane_A": 21.18, "its_nearest_atoms_A": "Al 1.83; Al 1.86; Rh 2.17; Rh 2.47; Al 2.69; Al 2.73; Rh 2.96; O 2.98", "Bader_charge_e": -1.49, "depth_past_the_electrode's_first_plane_of_metal_A": 1.11}, "electrons_that_the_electrode's_own_atoms_gain_at_the_bottom_and_top_by_Bader": [-0.21, -0.47], "cation_planes_from_the_bottom": {"height_A": [0.0, 2.52, 5.07, 7.6, 10.14, 12.67, 15.19, 17.63], "cations'_offset_above_their_layer's_anions_A": [null, 0.3, 0.31, 0.31, 0.32, 0.32, 0.33, null], "that_offset_in_the_bulk_A": [0.29, 0.29, 0.29, 0.29, 0.29, 0.29, 0.29, 0.29], "states_at_the_Fermi_level_per_eV_and_cation": [0.047, 0.0018, 0.00014, 1.3e-05, 3.1e-05, 0.00047, 0.0065, 0.098], "cations'_mean_Bader_charge_e": [2.56, 2.68, 2.68, 2.68, 2.68, 2.68, 2.67, 2.36], "that_offset_without_the_defect_A": [null, 0.31, 0.32, 0.32, 0.32, 0.33, 0.34, null], "the_defect's_shift_of_the_bands_against_the_Fermi_level_eV": [-0.03, -0.05, -0.06, -0.08, -0.09, -0.11, -0.1, -0.01]}}, "r²SCAN+rVV10_structure": {"formula": "O96Zr48Al30Rh30", "cell_A": [[5.269, 0.0, 0.0], [0.0, 15.177, 0.0], [0.398, -4.633, 31.258]], "only_these_atoms_are_printed": "those within 4.5 Å of the defect", "the_emptied_site_x_y_z_A": [1.51, 6.45, 18.09], "atoms_x_y_z_A": "Zr 5.09 4.88 15.03; Zr 2.47 7.73 15.21; O 0.80 6.61 15.70; O 3.59 6.13 16.11; O 1.38 4.12 16.26; O 4.01 3.59 16.37; O 3.89 8.68 16.59; O 1.25 8.91 16.65; Zr 5.21 7.29 17.38; O 2.14 2.10 17.40; Zr 0.20 2.74 17.53; Zr 2.83 4.78 17.71; Zr 2.70 10.00 17.79; O 3.83 6.37 18.68; Rh 0.59 5.25 19.11; Al 2.50 6.73 19.84; Rh 4.25 3.27 20.08; Al 1.74 3.46 20.21; Al 4.97 9.07 20.24; Rh 2.33 9.11 20.29; O 0.17 6.55 21.18; Al 5.01 4.94 21.94; Al 1.36 7.57 22.18; Rh 2.46 4.96 22.18; Rh 0.64 2.43 22.28; Rh 3.93 7.64 22.28; Al 3.25 10.17 22.32; Rh 0.58 10.15 22.34; Al 1.49 3.78 24.21; Al 3.18 6.26 24.24; Rh 4.15 3.74 24.25; Rh 0.54 6.28 24.27; Rh 2.30 8.85 24.31; Al 4.96 8.83 24.32"}, "notes_on_the_results": {"doubts": ["Atoms near the defect ended up to 1.6 Å from their sites, so the energy includes their moving, and it may be spread over several sites.", "At one face or both, the electrode's atoms moved by a median of up to 0.5 Å against the film, so the energy includes its sliding or rearranging."]}, "run_times": ["r²SCAN+rVV10 relaxation of the film's bulk crystal in VASP (12 atoms): 608 s on 32 vCPUs (AMD EPYC).", "r²SCAN+rVV10, PBEsol, LDA, RPBE, TASK band edges of the film's bulk crystal in VASP (12 atoms): 92 s on 32 vCPUs (AMD EPYC).", "HSE06 band edges of the film's bulk crystal in VASP (12 atoms): 2,387 s on 32 vCPUs (AMD EPYC).", "r²SCAN+rVV10 Berry phases and PBEsol optical permittivity of the film's bulk crystal in VASP (12 atoms): 736 s on 32 vCPUs (AMD EPYC).", "r²SCAN+rVV10 relaxation of an electrode's bulk crystal in VASP (2 atoms): 98 s on 16 vCPUs (AMD EPYC).", "search for an interface's structure with the learned potential PET-MAD, 2 runs (132 atoms): 467 to 791 s each on 32 vCPUs (AMD EPYC, Intel Xeon).", "first relaxation of a capacitor with the learned potential PET-MAD, 8 runs (168 to 204 atoms): 17 to 25 s each on 8 vCPUs (AMD EPYC).", "r²SCAN+rVV10 relaxation of a capacitor in VASP, with steps from PET-MAD, 11 runs (168 to 204 atoms): 1,559 to 5,627 s each on 32 vCPUs (AMD EPYC, Intel Xeon).", "search for a defect's site with the learned potential PET-MAD (204 atoms): 430 s on 32 vCPUs (AMD EPYC).", "r²SCAN+rVV10 single point of a capacitor in VASP, with Bader charges by critic2, 2 runs (204 atoms): 976 to 1,681 s each on 32 vCPUs (AMD EPYC, Intel Xeon).", "PBEsol, LDA, RPBE single points of a capacitor in VASP, 2 runs (204 atoms): 1,630 to 1,743 s each on 32 vCPUs (AMD EPYC).", "PBEsol single point of a capacitor in VASP, 2 runs (204 atoms): 1,334 to 1,523 s each on 32 vCPUs (AMD EPYC).", "r²SCAN+rVV10 single point of a capacitor with spin in VASP, 2 runs (204 atoms): 3,647 to 3,826 s each on 32 vCPUs (AMD EPYC).", "TASK single point of a capacitor in VASP (204 atoms): 1,571 s on 32 vCPUs (AMD EPYC).", "r²SCAN+rVV10 band edges and Berry phase of a crystal that repeats the film's middle in VASP (12 atoms): 127 s on 32 vCPUs (AMD EPYC)."]}